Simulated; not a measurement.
{"material": "R-3m Ca₂Pt₃O₈(0001) on Fm-3m ZrO₂(111)", "family": "junctions of semiconductors and insulators", "design": {"substrate": "ZrO2 Fm-3m", "film": "Ca2Pt3O8", "fit": 1}, "method": "One abrupt interface between two stoichiometric slabs in vacuum, at 0 K, with the film strained to the substrate. Indices are on the axes of each space group's standard setting. Each crystal was relaxed beforehand in r²SCAN+rVV10 in VASP. The learned potential PET-MAD ranked its faces and endings, and with D3 chose the arrangement, and but for magnetic metals and some other magnets set the film's thinning and inner displacements and each slab's far face, which DFT holds as they are. r²SCAN+rVV10 in our DFT code (PAW, 480 eV, dipole correction) relaxed up to 6 Å on each side of the interface, and the same atoms of each slab alone, for up to three pairs of endings. The values are those of the pair with the highest work of separation less the cost of its two cuts, which is the potential's less what the bare slabs gain in DFT. Band edges are those of the unstrained bulk crystals in HSE06, plus any spin–orbit shift from r²SCAN in VASP, lined up by the atoms' potentials in each slab's middle, and followed to the interface along any field there.", "check_against_measurements": {"summary": "The valence offsets were compared with published measurements on 103 pairs, whatever face was measured, and the conduction offsets on 40, many of them derived from measured gaps. They were 0.91 and 0.93 eV off (root mean square). Half of the valence offsets were within 0.38 eV, but 19 missed by over 1 eV, and the worst by 3.9 eV. Sorted afterwards, those with a face that is said to be made neutral by a partly filled plane, or with a warning of a field, did no better than predicting no change, and those with a gap of over 6 eV were about 1.2 eV off. The work and the dipole are unchecked. About a fifth of the library was added after this comparison: most of its magnets, ordered alloys and semimetals, every crystal of over 24 atoms, and those with Pr, Nd or a noble gas.", "properties": {"valence offset": {"bar": "missed, with a mean error in a change of 0.92 eV, against a bar of 0.35 and 1.76 for predicting no change", "least_change_taken_as_resolved": "0.95 eV"}, "conduction offset": {"bar": "missed, with a mean error in a change of 0.70 eV, against a bar of 0.35 and 1.42 for predicting no change", "least_change_taken_as_resolved": "0.95 eV"}}}, "known_limit": "Our DFT code often warns that a k-mesh, which is shifted off Γ, lacks the crystal's symmetry. For 107 bulk crystals with that warning, the HSE06 gaps were within 0.1 eV of VASP's. Its effect on the slabs is untested.", "warnings": ["Nothing tests how far the two crystals would react in time, or whether this interface could be grown. Other faces, endings or oxygen contents can give very different values."], "substrate": {"formula": "ZrO2", "space_group": "Fm-3m", "lattice_lengths_A": [5.081, 5.081, 5.081], "face": "(111)", "cells_in_the_ending": 1, "outer_planes_before_relaxing": "O, Zr at 0.7 Å, O at 1.5 Å, O at 2.9 Å", "on_the_relaxed_bare_face": "each element's outermost atom lies at a depth of 0.0 Å for O and 0.8 Å for Zr", "hse06_gap_eV": 5.0, "r2scan_rvv10_gap_without_spin_orbit_coupling_eV": 3.89, "spin_orbit_coupling_included": true, "bare_ionisation_energy_eV": 7.88, "bare_electron_affinity_eV": 2.89}, "film": {"formula": "Ca2Pt3O8", "space_group": "R-3m", "lattice_lengths_A": [6.228, 6.228, 15.309], "face": "(0001)", "cells_in_the_ending": 1, "outer_planes_before_relaxing": "Ca, O₄ at 1.2 Å, Pt₃ at 2.2 Å", "on_the_relaxed_bare_face": "each element's outermost atom lies at a depth of 0.0 Å for Ca, 0.7 Å for O and 1.8 Å for Pt", "note": "The lattice lengths are the unstrained crystal's, and the bare levels the strained film's.", "hse06_gap_eV": 2.96, "r2scan_rvv10_gap_without_spin_orbit_coupling_eV": 1.42, "spin_orbit_coupling_included": true, "bare_ionisation_energy_eV": 4.17, "bare_electron_affinity_eV": 1.21}, "fit": "1 cell of Ca₂Pt₃O₈(0001) on 3 of ZrO₂(111), with [11-20] along [1-21], in 33.5 Å² and 128 atoms; the film is strained by −0.1% and −0.1% in the plane and +0.1% along its normal", "values": {"valence_offset_eV": 3.23, "conduction_offset_eV": 1.2, "work_of_separation_J_per_m2": 0.51, "shortest_distance_across_A": 2.38, "interface_dipole_eV": -0.48, "alignment": "staggered (type II), with the lower conduction edge in ZrO₂ and the higher valence edge in Ca₂Pt₃O₈"}, "standard_errors": {}, "definitions": {"valence_offset_eV": "The film's valence edge less the substrate's.", "conduction_offset_eV": "The film's conduction edge less the substrate's.", "work_of_separation_J_per_m2": "The energy to part the interface into two relaxed slabs, with the film still strained.", "shortest_distance_across_A": "The shortest distance between an atom of the substrate and one of the film.", "interface_dipole_eV": "How far joining raises the film's levels against the substrate's, from where a common vacuum level puts them."}, "search": ["the learned potential PET-MAD, with D3's dispersion, relaxed 32 placings, and has a work of separation of 0.75 J/m² for this one", "ZrO₂ ends, before relaxing and in one cell of its face, in O, Zr at 0.7 Å, O at 1.5 Å, O at 2.9 Å", "Ca₂Pt₃O₈ ends, before relaxing and in one cell of its face, in Ca, O₄ at 1.2 Å, Pt₃ at 2.2 Å"], "other_endings": [], "bonding": "shortest distance across 2.38 Å (Ca–O, the film's atom first); contacts within 1.17 times their covalent radii and 0.7 Å of both atoms' shortest: Ca–O 3.0 per nm² at 2.38 Å", "structure": {"cell_A": [[0.0, 6.223, 0.0], [-5.389, -3.111, 0.0], [0.0, 0.0, 60.48]], "symbols": "O Zr O O Zr O O Zr O O Zr O O Zr O O Zr O O Zr O O Zr O O Zr O O Zr O O Zr O O Zr O O Zr O O Zr O O Zr O O Zr O O Zr O O Zr O O Zr O O Zr O O Zr O Ca O O O O Pt Pt Pt O O O O Ca Ca O O O O Pt Pt Pt O O O O Ca Ca O O O O Pt Pt Pt O O O O Ca Ca O O O O Pt Pt Pt O O O O Ca Ca O O O O Pt Pt Pt O O O O Ca", "substrate_atoms": 63, "positions_from_the_learned_potential_A": [[-3.59, 2.07, 7.46], [-3.59, -0.01, 8.25], [-1.79, 1.04, 8.99], [-3.59, -0.0, 10.4], [-1.8, 1.03, 11.14], [-3.59, 2.07, 11.87], [-1.8, 1.04, 13.34], [-3.59, 2.07, 14.08], [-3.59, 0.0, 14.81], [-3.59, 2.07, 16.28], [-3.59, -0.0, 17.01], [-1.8, 1.04, 17.74], [-3.59, -0.0, 19.21], [-1.8, 1.04, 19.94], [-3.59, 2.07, 20.68], [-1.8, 1.04, 22.15], [-3.59, 2.08, 22.85], [-3.57, -0.01, 23.62], [-3.62, 2.05, 25.05], [-3.55, -0.03, 25.74], [-1.79, 1.04, 26.55], [-5.39, -1.04, 7.46], [-0.0, 6.21, 8.25], [-3.59, 4.15, 8.99], [-5.39, 3.11, 10.4], [-3.6, -2.08, 11.14], [-5.39, -1.04, 11.87], [-3.59, -2.07, 13.34], [-5.39, -1.04, 14.08], [-0.0, 0.0, 14.81], [-5.39, -1.04, 16.28], [-0.0, 0.0, 17.01], [-3.59, -2.07, 17.74], [-0.0, 0.0, 19.21], [-3.59, -2.07, 19.94], [-5.39, -1.04, 20.68], [-3.59, -2.07, 22.15], [-0.0, 2.07, 22.86], [-5.39, -3.08, 23.63], [-0.0, 2.13, 25.05], [-5.38, -3.06, 25.75], [-3.6, -2.07, 26.53], [-1.79, 5.19, 7.46], [-1.8, 3.1, 8.25], [-5.39, 1.04, 8.99], [-1.8, 3.11, 10.4], [-0.0, 4.15, 11.14], [-1.8, 5.18, 11.87], [-0.0, 4.15, 13.34], [-1.8, 5.19, 14.08], [-1.8, 3.11, 14.81], [-1.8, 5.19, 16.28], [-1.8, 3.11, 17.01], [-0.0, 4.15, 17.74], [-1.8, 3.11, 19.21], [0.0, 4.15, 19.94], [-1.8, 5.19, 20.68], [-0.0, 4.15, 22.17], [-1.8, 5.19, 22.85], [-1.82, 3.1, 23.63], [-1.76, 5.17, 25.05], [-1.85, 3.09, 25.74], [-0.0, 4.17, 26.7], [-1.79, 1.05, 53.02], [-5.17, -2.07, 52.37], [-2.8, 2.79, 52.38], [-2.8, -0.7, 52.38], [-5.38, 1.04, 52.3], [-4.48, -0.52, 51.31], [-4.48, 2.61, 51.31], [-1.8, 4.16, 51.31], [-3.58, -2.06, 50.32], [-3.76, 1.05, 50.23], [-0.8, 5.56, 50.23], [-0.8, 2.75, 50.23], [-1.79, 1.04, 49.05], [-5.38, 1.04, 48.44], [-3.4, 1.04, 47.29], [-0.98, -0.35, 47.3], [-0.99, 2.43, 47.29], [-3.58, 4.15, 47.17], [-2.69, 2.6, 46.2], [-2.68, -0.51, 46.2], [-5.38, -2.07, 46.2], [-1.79, 1.04, 45.24], [-1.97, 4.16, 45.11], [-4.39, -0.68, 45.11], [-4.38, 2.76, 45.11], [-5.38, 1.04, 43.97], [-3.58, 4.15, 43.32], [-1.6, 4.15, 42.19], [-4.57, -0.35, 42.19], [-4.58, 2.43, 42.19], [-1.79, 1.04, 42.06], [-0.89, 5.71, 41.09], [-0.89, 2.6, 41.09], [-3.58, 1.04, 41.09], [-5.38, 1.04, 40.13], [-0.18, 1.05, 40.0], [-2.59, 2.43, 40.0], [-2.59, -0.35, 40.0], [-3.58, 4.15, 38.87], [-1.79, 1.04, 38.21], [-5.19, -2.07, 37.08], [-2.78, 2.76, 37.08], [-2.78, -0.68, 37.08], [-5.38, 1.04, 36.95], [-4.48, -0.51, 35.99], [-4.48, 2.6, 35.99], [-1.79, 4.15, 35.99], [-3.58, 4.15, 35.02], [-3.77, 1.05, 34.89], [-0.8, 5.54, 34.89], [-0.79, 2.76, 34.89], [-1.79, 1.04, 33.74], [-5.38, 1.04, 33.11], [-3.4, 1.04, 31.97], [-0.98, -0.36, 31.96], [-0.98, 2.44, 31.96], [-3.58, 4.15, 31.88], [-2.69, 2.6, 30.88], [-2.69, -0.53, 30.88], [-5.37, -2.07, 30.88], [-1.79, 1.04, 29.91], [-1.99, 4.14, 29.84], [-4.38, -0.69, 29.84], [-4.39, 2.77, 29.84], [-5.38, 1.04, 29.01]], "relaxed_positions_A": [[-3.59, 2.07, 7.46], [-3.59, -0.01, 8.25], [-1.79, 1.04, 8.99], [-3.59, -0.0, 10.4], [-1.8, 1.03, 11.14], [-3.59, 2.07, 11.87], [-1.8, 1.04, 13.34], [-3.59, 2.07, 14.08], [-3.59, 0.0, 14.81], [-3.59, 2.07, 16.28], [-3.59, 0.0, 17.01], [-1.8, 1.04, 17.74], [-3.59, 0.0, 19.21], [-1.8, 1.04, 19.94], [-3.59, 2.07, 20.68], [-1.8, 1.04, 22.15], [-3.59, 2.07, 22.89], [-3.57, -0.02, 23.63], [-3.63, 2.04, 25.04], [-3.56, -0.02, 25.78], [-1.79, 1.04, 26.52], [-5.39, -1.04, 7.46], [-0.0, 6.21, 8.25], [-3.59, 4.15, 8.99], [-5.39, 3.11, 10.4], [-3.6, -2.08, 11.14], [-5.39, -1.04, 11.87], [-3.59, -2.07, 13.34], [-5.39, -1.04, 14.08], [0.0, 0.0, 14.81], [-5.39, -1.04, 16.28], [0.0, 0.0, 17.01], [-3.59, -2.07, 17.74], [0.0, 0.0, 19.21], [-3.59, -2.07, 19.94], [-5.39, -1.04, 20.68], [-3.59, -2.07, 22.15], [0.0, 2.07, 22.89], [-5.38, -3.08, 23.64], [-0.01, 2.13, 25.05], [-5.38, -3.07, 25.79], [-3.59, -2.08, 26.48], [-1.79, 5.19, 7.46], [-1.8, 3.1, 8.25], [-5.39, 1.04, 8.99], [-1.8, 3.11, 10.4], [-0.0, 4.15, 11.14], [-1.8, 5.18, 11.87], [0.0, 4.15, 13.34], [-1.8, 5.19, 14.08], [-1.8, 3.11, 14.81], [-1.8, 5.19, 16.28], [-1.8, 3.11, 17.01], [0.0, 4.15, 17.74], [-1.8, 3.11, 19.21], [0.0, 4.15, 19.94], [-1.8, 5.19, 20.68], [0.0, 4.15, 22.17], [-1.8, 5.19, 22.89], [-1.83, 3.1, 23.64], [-1.75, 5.17, 25.05], [-1.83, 3.09, 25.78], [0.0, 4.15, 26.67], [-1.79, 1.04, 52.88], [-5.17, -2.07, 52.23], [-2.8, 2.79, 52.23], [-2.8, -0.71, 52.23], [-5.38, 1.04, 52.15], [-4.48, -0.52, 51.16], [-4.48, 2.61, 51.16], [-1.8, 4.16, 51.16], [-3.58, -2.07, 50.17], [-3.76, 1.04, 50.09], [-0.8, 5.56, 50.08], [-0.8, 2.75, 50.09], [-1.79, 1.04, 48.9], [-5.38, 1.04, 48.3], [-3.4, 1.04, 47.15], [-0.98, -0.35, 47.15], [-0.99, 2.43, 47.15], [-3.58, 4.15, 47.02], [-2.69, 2.6, 46.05], [-2.68, -0.52, 46.06], [-5.38, -2.07, 46.06], [-1.79, 1.04, 45.09], [-1.97, 4.15, 44.96], [-4.39, -0.68, 44.96], [-4.39, 2.76, 44.96], [-5.38, 1.04, 43.83], [-3.58, 4.15, 43.18], [-1.6, 4.15, 42.04], [-4.57, -0.35, 42.04], [-4.58, 2.43, 42.04], [-1.79, 1.04, 41.91], [-0.89, 5.71, 40.95], [-0.89, 2.6, 40.95], [-3.58, 1.04, 40.95], [-5.38, 1.04, 39.98], [-0.18, 1.04, 39.85], [-2.59, 2.43, 39.85], [-2.59, -0.36, 39.85], [-3.58, 4.15, 38.72], [-1.79, 1.04, 38.07], [-5.19, -2.07, 36.93], [-2.78, 2.76, 36.93], [-2.78, -0.68, 36.93], [-5.38, 1.04, 36.8], [-4.48, -0.52, 35.84], [-4.48, 2.6, 35.84], [-1.79, 4.15, 35.84], [-3.58, 4.15, 34.87], [-3.77, 1.04, 34.75], [-0.8, 5.54, 34.75], [-0.79, 2.76, 34.75], [-1.79, 1.04, 33.6], [-5.38, 1.04, 32.99], [-3.41, 1.03, 31.82], [-0.97, -0.37, 31.81], [-0.98, 2.45, 31.81], [-3.58, 4.15, 31.7], [-2.69, 2.6, 30.73], [-2.69, -0.53, 30.73], [-5.37, -2.07, 30.73], [-1.79, 1.04, 29.77], [-2.02, 4.14, 29.66], [-4.36, -0.71, 29.66], [-4.37, 2.79, 29.66], [-5.38, 1.04, 29.05]], "largest_force_eV_per_A": 0.045}, "run_times": ["structure search with the learned potential PET-MAD and D3 (128 atoms): 332 s on 16 vCPUs (AMD EPYC).", "r²SCAN+rVV10 potentials and edges of a bulk crystal in our DFT code, 2 runs (3 to 13 atoms): 3 to 8 s each on 16 vCPUs (AMD EPYC, Intel Xeon).", "HSE06 band edges of a bulk crystal in our DFT code, 2 runs (3 to 13 atoms): 7 to 10 s each on 16 vCPUs (AMD EPYC, Intel Xeon).", "r²SCAN+rVV10 relaxation of a slab in our DFT code, 3 runs (63 to 128 atoms): 46 to 594 s each on 16 vCPUs (AMD EPYC, Intel Xeon).", "r²SCAN+rVV10 single point of a slab in our DFT code, 3 runs (63 to 128 atoms): 51 to 144 s each on 16 vCPUs (Intel Xeon)."]}